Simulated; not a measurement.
{"material": "F-43m GaN(110) on Amm2 BaTiO₃(010)", "family": "junctions of semiconductors and insulators", "design": {"substrate": "BaTiO3 Amm2", "film": "GaN F-43m", "fit": 1}, "method": "One abrupt interface between two stoichiometric slabs in vacuum, at 0 K, with the film strained to the substrate. Indices are on the axes of each space group's standard setting. Each crystal was relaxed beforehand in r²SCAN+rVV10 in VASP. The learned potential PET-MAD ranked its faces and endings, and with D3 chose the arrangement, and but for magnetic metals and some other magnets set the film's thinning and inner displacements and each slab's far face, which DFT holds as they are. r²SCAN+rVV10 in our DFT code (PAW, 480 eV, dipole correction) relaxed up to 6 Å on each side of the interface, and the same atoms of each slab alone, for up to three pairs of endings. The values are those of the pair with the highest work of separation less the cost of its two cuts, which is the potential's less what the bare slabs gain in DFT. Band edges are those of the unstrained bulk crystals in HSE06, plus any spin–orbit shift from r²SCAN in VASP, lined up by the atoms' potentials in each slab's middle, and followed to the interface along any field there.", "check_against_measurements": {"summary": "The valence offsets were compared with published measurements on 103 pairs, whatever face was measured, and the conduction offsets on 40, many of them derived from measured gaps. They were 0.91 and 0.93 eV off (root mean square). Half of the valence offsets were within 0.38 eV, but 19 missed by over 1 eV, and the worst by 3.9 eV. Sorted afterwards, those with a face that is said to be made neutral by a partly filled plane, or with a warning of a field, did no better than predicting no change, and those with a gap of over 6 eV were about 1.2 eV off. The work and the dipole are unchecked. About a fifth of the library was added after this comparison: most of its magnets, ordered alloys and semimetals, every crystal of over 24 atoms, and those with Pr, Nd or a noble gas.", "properties": {"valence offset": {"bar": "missed, with a mean error in a change of 0.92 eV, against a bar of 0.35 and 1.76 for predicting no change", "least_change_taken_as_resolved": "0.95 eV"}, "conduction offset": {"bar": "missed, with a mean error in a change of 0.70 eV, against a bar of 0.35 and 1.42 for predicting no change", "least_change_taken_as_resolved": "0.95 eV"}}}, "known_limit": "Our DFT code often warns that a k-mesh, which is shifted off Γ, lacks the crystal's symmetry. For 107 bulk crystals with that warning, the HSE06 gaps were within 0.1 eV of VASP's. Its effect on the slabs is untested.", "warnings": ["Nothing tests how far the two crystals would react in time, or whether this interface could be grown. Other faces, endings or oxygen contents can give very different values."], "caution": "Some of these results are doubtful; see the notes after them.", "substrate": {"formula": "BaTiO3", "space_group": "Amm2", "lattice_lengths_A": [3.972, 5.668, 5.683], "face": "(010)", "cells_in_the_ending": 1, "outer_planes_before_relaxing": "O, BaTiO at 1.4 Å, O₂ at 2.8 Å (the cut goes through a plane of O₂, and leaves it partly filled, with O)", "on_the_relaxed_bare_face": "each element's outermost atom lies at a depth of 0.0 Å for O, 1.1 Å for Ba and 1.2 Å for Ti", "hse06_gap_eV": 3.52, "r2scan_rvv10_gap_without_spin_orbit_coupling_eV": 2.44, "spin_orbit_coupling_included": true, "bare_ionisation_energy_eV": 6.99, "bare_electron_affinity_eV": 3.47}, "film": {"formula": "GaN", "space_group": "F-43m", "lattice_lengths_A": [4.497, 4.497, 4.497], "face": "(110)", "cells_in_the_ending": 1, "outer_planes_before_relaxing": "GaN, GaN at 1.6 Å", "on_the_relaxed_bare_face": "each element's outermost atom lies at a depth of 0.0 Å for N and 0.2 Å for Ga", "note": "The lattice lengths are the unstrained crystal's, and the bare levels the strained film's.", "hse06_gap_eV": 3.0, "r2scan_rvv10_gap_without_spin_orbit_coupling_eV": 2.14, "spin_orbit_coupling_included": true, "bare_ionisation_energy_eV": 6.69, "bare_electron_affinity_eV": 3.69}, "fit": "3 cells of GaN(110) on 2 of BaTiO₃(010), with [1-1-2] along [001], in 45.1 Å² and 142 atoms; the film is strained by +3.2% and +2.0% in the plane and −1.2% along its normal", "values": {"valence_offset_eV": 1.69, "conduction_offset_eV": 1.18, "work_of_separation_J_per_m2": 1.27, "shortest_distance_across_A": 1.91, "interface_dipole_eV": 1.39, "alignment": "staggered (type II), with the lower conduction edge in BaTiO₃ and the higher valence edge in GaN"}, "standard_errors": {}, "definitions": {"valence_offset_eV": "The film's valence edge less the substrate's.", "conduction_offset_eV": "The film's conduction edge less the substrate's.", "work_of_separation_J_per_m2": "The energy to part the interface into two relaxed slabs, with the film still strained.", "shortest_distance_across_A": "The shortest distance between an atom of the substrate and one of the film.", "interface_dipole_eV": "How far joining raises the film's levels against the substrate's, from where a common vacuum level puts them."}, "search": ["the learned potential PET-MAD, with D3's dispersion, relaxed 32 placings, and has a work of separation of 1.31 J/m² for this one", "BaTiO₃ ends, before relaxing and in one cell of its face, in O, BaTiO at 1.4 Å, O₂ at 2.8 Å (the cut goes through a plane of O₂, and leaves it partly filled, with O)", "GaN ends, before relaxing and in one cell of its face, in GaN, GaN at 1.6 Å"], "other_endings": [], "bonding": "shortest distance across 1.91 Å (Ga–O, the film's atom first); contacts within 1.17 times their covalent radii and 0.7 Å of both atoms' shortest: Ga–O 4.4 per nm² at 1.91–1.93 Å, N–Ba 4.4 per nm² at 2.78–2.90 Å, Ga–Ba 2.2 per nm² at 3.28 Å", "structure": {"cell_A": [[0.0, 5.683, 0.0], [-7.943, 0.0, 0.0], [0.0, 0.0, 51.2]], "symbols": "O Ba Ti O O O Ba Ti O O O Ba Ti O O O Ba Ti O O O Ba Ti O O O Ba Ti O O O Ba Ti O O O Ba Ti O O O Ba Ti O O O Ba Ti O O O Ba Ti O O O Ba Ti O O O Ba Ti O O O Ba Ti O O Ga N Ga N Ga N Ga N Ga N Ga N Ga N Ga N Ga N Ga N Ga N Ga N Ga N Ga N Ga N Ga N Ga N Ga N Ga N Ga N Ga N Ga N Ga N Ga N Ga N Ga N Ga N Ga N Ga N Ga N Ga N Ga N Ga N Ga N Ga N Ga N", "substrate_atoms": 70, "positions_from_the_learned_potential_A": [[-1.99, 1.42, 6.53], [-3.97, 0.01, 7.59], [-1.98, 2.63, 7.78], [-3.98, 3.01, 7.69], [-1.99, 1.51, 9.2], [-1.99, 4.43, 9.08], [-3.97, 2.85, 10.58], [-1.98, 5.6, 10.52], [-3.97, 0.06, 10.53], [-1.99, 4.35, 11.94], [-1.99, 1.51, 11.99], [-3.97, 0.01, 13.38], [-1.99, 2.78, 13.38], [-3.97, 2.92, 13.38], [-1.99, 1.51, 14.77], [-1.99, 4.35, 14.82], [-3.97, 2.85, 16.21], [-1.99, 5.62, 16.21], [-3.97, 0.08, 16.21], [-1.99, 4.35, 17.61], [-1.99, 1.51, 17.65], [-3.97, 0.01, 19.05], [-1.99, 2.78, 19.05], [-3.97, 2.92, 19.05], [-1.98, 1.53, 20.42], [-1.99, 4.37, 20.54], [-3.96, 2.86, 21.87], [-2.07, 5.63, 21.96], [-3.96, 0.09, 21.94], [-1.91, 4.47, 23.36], [-1.9, 1.59, 23.21], [-4.18, 5.67, 24.98], [-2.07, 2.64, 24.73], [-3.81, 3.03, 24.53], [-2.1, 1.05, 25.71], [-5.96, 1.42, 6.53], [-7.94, 0.01, 7.59], [-5.95, 2.63, 7.78], [-0.0, 3.01, 7.69], [-5.96, 1.51, 9.2], [-5.96, 4.43, 9.08], [-7.94, 2.85, 10.58], [-5.95, 5.6, 10.52], [-0.0, 0.06, 10.53], [-5.96, 4.35, 11.94], [-5.96, 1.51, 11.99], [0.0, 0.01, 13.38], [-5.96, 2.78, 13.38], [0.0, 2.92, 13.38], [-5.96, 1.51, 14.77], [-5.96, 4.35, 14.82], [0.0, 2.85, 16.21], [-5.96, 5.62, 16.21], [0.0, 0.08, 16.21], [-5.96, 4.35, 17.61], [-5.96, 1.51, 17.65], [0.0, 0.01, 19.05], [-5.96, 2.78, 19.05], [0.0, 2.92, 19.05], [-5.94, 1.51, 20.47], [-5.94, 4.35, 20.52], [-0.05, 2.88, 21.84], [-6.01, 5.64, 21.85], [-7.87, 0.08, 21.89], [-5.96, 4.35, 23.36], [-5.99, 1.45, 23.39], [-0.01, 0.06, 24.74], [-6.09, 2.82, 24.56], [-0.01, 2.99, 24.8], [-5.55, 2.18, 26.13], [-7.06, 2.25, 44.45], [-7.88, 3.9, 44.67], [-7.18, 4.92, 43.17], [-7.86, 1.09, 43.14], [-7.18, 2.07, 41.53], [-5.2, 2.05, 41.56], [-7.19, 4.9, 39.99], [-7.86, 1.1, 39.99], [-7.19, 2.06, 38.42], [-5.21, 2.04, 38.42], [-1.89, 1.12, 36.85], [-7.86, 1.1, 36.85], [-7.19, 2.06, 35.28], [-7.86, 3.94, 35.28], [-7.19, 4.9, 33.71], [-7.86, 1.1, 33.71], [-7.18, 2.05, 32.14], [-5.21, 2.05, 32.15], [-7.19, 4.89, 30.64], [-7.85, 1.08, 30.6], [-7.15, 2.03, 28.98], [-5.19, 2.03, 29.03], [-7.04, 5.03, 27.84], [-7.88, 0.97, 27.55], [-1.76, 4.15, 44.45], [-2.58, 0.11, 44.67], [-1.88, 1.13, 43.17], [-2.57, 2.98, 43.14], [-1.89, 3.97, 41.53], [-7.85, 3.95, 41.56], [-1.89, 1.12, 39.99], [-2.56, 2.99, 39.99], [-1.89, 3.96, 38.42], [-7.86, 3.94, 38.42], [-4.54, 3.01, 36.85], [-2.56, 2.99, 36.85], [-1.89, 3.96, 35.28], [-2.56, 0.15, 35.28], [-1.89, 1.12, 33.71], [-2.56, 2.99, 33.71], [-1.9, 3.96, 32.13], [-7.87, 3.92, 32.17], [-1.89, 1.13, 30.57], [-2.56, 3.01, 30.55], [-1.92, 4.0, 28.92], [-7.88, 3.87, 29.06], [-1.8, 1.31, 27.56], [-2.57, 3.08, 27.37], [-4.41, 0.36, 44.45], [-5.23, 2.01, 44.67], [-4.53, 3.03, 43.17], [-5.22, 4.88, 43.14], [-4.54, 0.18, 41.53], [-2.56, 0.16, 41.56], [-4.54, 3.01, 39.99], [-5.21, 4.89, 39.99], [-4.54, 0.17, 38.42], [-2.56, 0.15, 38.42], [-7.19, 4.9, 36.85], [-5.21, 4.89, 36.85], [-4.54, 0.17, 35.28], [-5.21, 2.04, 35.28], [-4.54, 3.01, 33.71], [-5.21, 4.89, 33.71], [-4.54, 0.17, 32.13], [-2.56, 0.15, 32.13], [-4.53, 3.01, 30.57], [-5.21, 4.89, 30.57], [-4.52, 0.18, 28.96], [-2.57, 0.19, 28.98], [-4.51, 3.04, 27.49], [-5.23, 4.84, 27.44]], "relaxed_positions_A": [[-1.99, 1.42, 6.53], [-3.97, 0.01, 7.59], [-1.98, 2.63, 7.78], [-3.98, 3.01, 7.69], [-1.99, 1.51, 9.2], [-1.99, 4.43, 9.08], [-3.97, 2.85, 10.58], [-1.98, 5.6, 10.52], [-3.97, 0.06, 10.53], [-1.99, 4.35, 11.94], [-1.99, 1.51, 11.99], [-3.97, 0.01, 13.38], [-1.99, 2.78, 13.38], [-3.97, 2.92, 13.38], [-1.99, 1.51, 14.77], [-1.99, 4.35, 14.82], [-3.97, 2.85, 16.21], [-1.99, 5.62, 16.21], [-3.97, 0.08, 16.21], [-1.99, 4.35, 17.61], [-1.99, 1.51, 17.65], [-3.97, 0.01, 19.05], [-1.99, 2.78, 19.05], [-3.97, 2.92, 19.05], [-1.98, 1.53, 20.41], [-1.98, 4.36, 20.53], [-3.96, 2.86, 21.86], [-2.07, 5.63, 21.96], [-3.96, 0.08, 21.92], [-1.92, 4.47, 23.36], [-1.91, 1.58, 23.19], [-4.17, 5.67, 24.98], [-2.08, 2.64, 24.71], [-3.82, 3.02, 24.51], [-2.1, 1.05, 25.69], [-5.96, 1.42, 6.53], [-7.94, 0.01, 7.59], [-5.95, 2.63, 7.78], [-0.0, 3.01, 7.69], [-5.96, 1.51, 9.2], [-5.96, 4.43, 9.08], [-7.94, 2.85, 10.58], [-5.95, 5.6, 10.52], [-0.0, 0.06, 10.53], [-5.96, 4.35, 11.94], [-5.96, 1.51, 11.99], [0.0, 0.01, 13.38], [-5.96, 2.78, 13.38], [0.0, 2.92, 13.38], [-5.96, 1.51, 14.77], [-5.96, 4.35, 14.82], [0.0, 2.85, 16.21], [-5.96, 5.62, 16.21], [0.0, 0.08, 16.21], [-5.96, 4.35, 17.61], [-5.96, 1.51, 17.65], [0.0, 0.01, 19.05], [-5.96, 2.78, 19.05], [0.0, 2.92, 19.05], [-5.95, 1.51, 20.46], [-5.94, 4.35, 20.51], [-0.05, 2.88, 21.84], [-6.01, 5.63, 21.86], [-7.87, 0.08, 21.88], [-5.96, 4.35, 23.34], [-5.98, 1.44, 23.38], [0.0, 0.05, 24.76], [-6.07, 2.8, 24.56], [-0.0, 2.98, 24.78], [-5.55, 2.14, 26.12], [-7.06, 2.25, 44.44], [-7.89, 3.9, 44.66], [-7.18, 4.92, 43.17], [-7.87, 1.08, 43.13], [-7.19, 2.07, 41.52], [-5.21, 2.05, 41.55], [-7.2, 4.9, 39.98], [-7.87, 1.1, 39.98], [-7.2, 2.06, 38.41], [-5.22, 2.04, 38.41], [-1.9, 1.11, 36.84], [-7.87, 1.1, 36.84], [-7.2, 2.06, 35.27], [-7.87, 3.94, 35.27], [-7.2, 4.9, 33.7], [-7.87, 1.1, 33.7], [-7.19, 2.05, 32.13], [-5.22, 2.04, 32.13], [-7.2, 4.89, 30.63], [-7.86, 1.08, 30.59], [-7.17, 2.03, 28.97], [-5.2, 2.02, 29.02], [-7.04, 5.03, 27.84], [-7.87, 0.98, 27.51], [-1.77, 4.14, 44.44], [-2.59, 0.11, 44.66], [-1.89, 1.13, 43.17], [-2.57, 2.98, 43.13], [-1.89, 3.96, 41.52], [-7.86, 3.94, 41.55], [-1.9, 1.11, 39.98], [-2.57, 2.99, 39.98], [-1.9, 3.95, 38.41], [-7.87, 3.94, 38.41], [-4.55, 3.01, 36.84], [-2.57, 2.99, 36.84], [-1.9, 3.95, 35.27], [-2.57, 0.15, 35.27], [-1.9, 1.11, 33.7], [-2.57, 2.99, 33.7], [-1.91, 3.96, 32.12], [-7.88, 3.92, 32.15], [-1.9, 1.13, 30.56], [-2.57, 3.01, 30.53], [-1.93, 4.01, 28.92], [-7.89, 3.86, 29.04], [-1.79, 1.32, 27.55], [-2.58, 3.09, 27.35], [-4.42, 0.35, 44.44], [-5.24, 2.01, 44.66], [-4.53, 3.02, 43.17], [-5.22, 4.87, 43.13], [-4.54, 0.17, 41.52], [-2.56, 0.16, 41.55], [-4.55, 3.01, 39.98], [-5.22, 4.88, 39.98], [-4.55, 0.17, 38.41], [-2.57, 0.15, 38.41], [-7.2, 4.9, 36.84], [-5.22, 4.88, 36.84], [-4.55, 0.17, 35.27], [-5.22, 2.04, 35.27], [-4.55, 3.01, 33.7], [-5.22, 4.88, 33.7], [-4.55, 0.17, 32.12], [-2.57, 0.15, 32.12], [-4.54, 3.01, 30.57], [-5.22, 4.88, 30.55], [-4.53, 0.17, 28.95], [-2.59, 0.19, 28.95], [-4.52, 3.04, 27.49], [-5.24, 4.83, 27.41]], "largest_force_eV_per_A": 0.077}, "notes_on_the_results": {"warnings": ["BaTiO₃'s bare levels, and so the dipole, are those of its partly filled plane, and may be far from a real surface's. So may the line-up, where the crystals hardly bond."]}, "run_times": ["structure search with the learned potential PET-MAD and D3 (142 atoms): 481 s on 16 vCPUs (AMD EPYC).", "r²SCAN+rVV10 potentials and edges of a bulk crystal in our DFT code, 2 runs (2 to 5 atoms): 6 to 17 s each on 16 vCPUs (AMD EPYC, Intel Xeon).", "HSE06 band edges of a bulk crystal in our DFT code, 2 runs (2 to 5 atoms): 4 to 19 s each on 16 vCPUs (AMD EPYC, Intel Xeon).", "r²SCAN+rVV10 relaxation of a slab in our DFT code, 3 runs (70 to 142 atoms): 41 to 233 s each on 16 vCPUs (AMD EPYC).", "r²SCAN+rVV10 single point of a slab in our DFT code, 3 runs (70 to 142 atoms): 29 to 153 s each on 16 vCPUs (AMD EPYC)."]}